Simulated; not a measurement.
{"material": "P6/mmm NbB₂(0001) on R-3m LiRhO₂(0001)", "family": "metals on semiconductors and insulators", "design": {"substrate": "LiRhO2", "film": "NbB2", "fit": 1}, "method": "One abrupt interface between two stoichiometric slabs in vacuum, at 0 K, with the film strained to the substrate. Indices are on the axes of each space group's standard setting. Each crystal was relaxed beforehand in r²SCAN+rVV10 in VASP. The learned potential PET-MAD ranked its faces and endings, and with D3 chose the arrangement, and but for magnetic metals and some other magnets set the film's thinning and inner displacements and each slab's far face, which DFT holds as they are. r²SCAN+rVV10 in our DFT code (PAW, 480 eV, dipole correction) relaxed up to 6 Å on each side of the interface, and the same atoms of each slab alone, for up to three pairs of endings. The values are those of the pair with the highest work of separation less the cost of its two cuts, which is the potential's less what the bare slabs gain in DFT. Band edges are those of the unstrained bulk crystals in HSE06, plus any spin–orbit shift from r²SCAN in VASP, lined up by the atoms' potentials in each slab's middle, and followed to the interface along any field there.", "check_against_measurements": {"summary": "The barriers were compared with published measurements on 249 pairs, whatever face was measured and with a pair's two barriers related by its measured gap, and were 0.45 eV off for electrons and 0.53 for holes (root mean square), with the largest misses on wide gaps. Their differences between two substrates under one metal beat predicting none, though for electrons only narrowly without the gaps of over 5 eV, but those between two metals on one substrate didn't: they were 0.44 eV off against 0.38, though 70% of those measured at 0.2 eV or more had the right sign. The works were compared with those of 62 pairs, mostly from liquid drops on ceramics or glass and then raised by 28% (the median by which the solid metals' calculated surface energies exceed their liquids' measured surface tensions), and were 0.76 J/m² too high on average, most of all on nitrides, SiC and diamond, and their differences were worse than predicting none (1.04 against 0.54 J/m²). The dipole is unchecked. Where two metals' barriers were calculated to differ by 0.65 eV or more, the measured difference was typically a third of that, so a ranking of metals is the calculation's, and may not hold in real contacts. The 25 electron barriers that were calculated at 0.6 eV or less, with 1.5 eV or more for holes, were 0.5 eV too low on average. About a fifth of the library was added after this comparison: most of its magnets, ordered alloys and semimetals, every crystal of over 24 atoms, and those with Pr, Nd or a noble gas. Eleven electron barriers with those metals, seven of them Cr's, were then 0.77 eV off, or 0.43 without Cr on BN, which was 2.2 eV too low. Three more were stopped unfinished.", "properties": {"electron barrier": {"bar": "missed, with an error in a change of substrate of 0.63 eV, against a bar of 0.40 and 1.31 for predicting no change", "least_change_taken_as_resolved": "0.65 eV"}, "hole barrier": {"bar": "missed, with an error in a change of substrate of 0.80 eV, against a bar of 0.40 and 1.71 for predicting no change", "least_change_taken_as_resolved": "0.8 eV"}}, "failed": {"a barrier's change between two metals on one substrate": "an error of 0.44 eV, against a bar of 0.40 and 0.38 for predicting no change", "work of separation": "an error in a change of 1.04 J/m², against a bar of 0.45 and 0.54 for predicting no change"}}, "known_limit": "Against measurements of liquid metals on crystals with a gap, this method's works of separation did worse than predicting no change. They are those of ideal, clean faces, and can be many times the measured ones, above all on diamond, SiC and nitrides. Our DFT code often warns that a k-mesh, which is shifted off Γ, lacks the crystal's symmetry. For 107 bulk crystals with that warning, the HSE06 gaps were within 0.1 eV of VASP's. Its effect on the slabs is untested.", "warnings": ["Nothing tests how far the two crystals would react in time, or whether this interface could be grown. Other faces, endings or oxygen contents can give very different values."], "caution": "Some of these results are doubtful; see the notes after them.", "substrate": {"formula": "LiRhO2", "space_group": "R-3m", "lattice_lengths_A": [3.034, 3.034, 13.973], "face": "(0001)", "cells_in_the_ending": 2, "outer_planes_before_relaxing": "Li, O₂ at 1.2 Å, Rh₂ at 2.3 Å", "on_the_relaxed_bare_face": "each element's outermost atom lies at a depth of 0.0 Å for Li, 0.8 Å for O and 1.9 Å for Rh", "hse06_gap_eV": 3.38, "r2scan_rvv10_gap_without_spin_orbit_coupling_eV": 1.85, "spin_orbit_coupling_included": true, "bare_ionisation_energy_eV": 3.81, "bare_electron_affinity_eV": 0.43}, "film": {"formula": "NbB2", "space_group": "P6/mmm", "lattice_lengths_A": [3.098, 3.098, 3.32], "face": "(0001)", "cells_in_the_ending": 1, "outer_planes_before_relaxing": "Nb, B₂ at 1.7 Å", "on_the_relaxed_bare_face": "each element's outermost atom lies at a depth of 0.0 Å for Nb and 1.5 Å for B", "note": "The lattice lengths are the unstrained crystal's, and the bare levels the strained film's.", "bare_work_function_eV": 4.7}, "fit": "2 cells of NbB₂(0001) on 2 of LiRhO₂(0001), with [11-20] along [1-210], in 15.9 Å² and 56 atoms; the film is strained by −2.1% and −2.1% in the plane and +2.3% along its normal", "values": {"electron_barrier_eV": 0.68, "hole_barrier_eV": 2.7, "work_of_separation_J_per_m2": 1.49, "shortest_distance_across_A": 2.23, "interface_dipole_eV": 3.59}, "standard_errors": {}, "definitions": {"electron_barrier_eV": "The substrate's conduction edge less the Fermi level.", "hole_barrier_eV": "The Fermi level less the substrate's valence edge.", "work_of_separation_J_per_m2": "The energy to part the interface into two relaxed slabs, with the film still strained.", "shortest_distance_across_A": "The shortest distance between an atom of the substrate and one of the film.", "interface_dipole_eV": "How far joining raises the film's levels against the substrate's, from where a common vacuum level puts them."}, "search": ["the learned potential PET-MAD, with D3's dispersion, relaxed 32 placings of 2 pairs of endings, and has a work of separation of 2.34 J/m² for this one", "LiRhO₂(0001) is made neutral by a partly filled outer plane, and ends, before relaxing and in 2 cells of its face, in Li, O₂ at 1.2 Å, Rh₂ at 2.3 Å", "NbB₂ ends, before relaxing and in one cell of its face, in Nb, B₂ at 1.7 Å"], "other_endings": ["in the same DFT with NbB₂ ending in B₂, Nb at 1.7 Å, which ranks 0.31 J/m² behind: electron barrier 2.24 eV, hole barrier 1.15 eV, dipole +3.88 eV and work of separation 1.20 J/m², with a bare work function of 6.54 eV for NbB₂ and B–Li nearest across (its joined cell's furthest atom, of O, moved 0.12 Å)"], "bonding": "shortest distance across 2.23 Å (Nb–O, the film's atom first); contacts within 1.17 times their covalent radii and 0.7 Å of both atoms' shortest: Nb–O 12.5 per nm² at 2.23–2.34 Å, Nb–Li 18.8 per nm² at 2.59 Å", "structure": {"cell_A": [[3.034, 0.0, 0.0], [0.0, 5.256, 0.0], [0.0, 0.0, 44.8]], "symbols": "Li O O Rh Rh O O Li Li O O Rh Rh O O Li Li O O Rh Rh O O Li Li O O Rh Rh O O Li B B Nb B B Nb B B Nb B B Nb B B Nb B B Nb B B Nb B B Nb", "substrate_atoms": 32, "positions_from_the_learned_potential_A": [[0.0, 3.55, 6.96], [1.52, 2.68, 7.74], [3.03, 5.22, 7.81], [3.03, 1.75, 8.83], [1.52, 4.39, 8.9], [1.51, 0.91, 9.93], [3.03, 3.47, 9.96], [1.52, 2.63, 11.17], [0.01, 5.25, 11.19], [0.0, 1.75, 12.41], [1.52, 4.38, 12.41], [1.52, 0.88, 13.5], [0.0, 3.5, 13.5], [0.0, 5.26, 14.58], [1.52, 2.63, 14.58], [0.0, 1.75, 15.82], [1.52, 4.38, 15.82], [1.52, 0.88, 17.07], [0.0, 3.5, 17.07], [0.0, 5.26, 18.15], [1.52, 2.63, 18.15], [1.52, 4.38, 19.24], [0.0, 1.75, 19.24], [1.52, 0.89, 20.35], [3.02, 3.51, 20.36], [0.0, 5.24, 21.72], [1.52, 2.62, 21.72], [1.52, 4.4, 22.76], [0.01, 1.72, 22.75], [0.0, 3.51, 23.9], [1.52, 0.86, 23.91], [1.52, 2.63, 24.3], [0.0, 1.73, 37.84], [1.52, 2.61, 37.84], [0.0, 3.48, 36.17], [0.0, 1.73, 34.47], [1.52, 2.61, 34.47], [0.0, 3.49, 32.78], [0.0, 1.73, 31.09], [1.52, 2.61, 31.09], [0.0, 3.49, 29.39], [0.0, 1.73, 27.69], [1.52, 2.6, 27.71], [0.0, 3.5, 26.15], [1.52, 4.36, 37.84], [0.0, 5.23, 37.84], [1.52, 0.85, 36.17], [1.52, 4.36, 34.47], [0.0, 5.24, 34.47], [1.52, 0.86, 32.78], [1.52, 4.36, 31.09], [0.0, 5.24, 31.09], [1.52, 0.86, 29.38], [1.52, 4.36, 27.71], [0.0, 5.24, 27.7], [1.52, 0.84, 26.09]], "relaxed_positions_A": [[0.0, 3.55, 6.96], [1.52, 2.68, 7.74], [3.03, 5.22, 7.81], [3.03, 1.75, 8.83], [1.52, 4.39, 8.9], [1.51, 0.91, 9.93], [3.03, 3.47, 9.96], [1.52, 2.63, 11.17], [0.01, 5.25, 11.19], [0.0, 1.75, 12.41], [1.52, 4.38, 12.41], [1.52, 0.88, 13.5], [0.0, 3.5, 13.5], [0.0, 5.26, 14.58], [1.52, 2.63, 14.58], [0.0, 1.75, 15.82], [1.52, 4.38, 15.82], [1.52, 0.88, 17.07], [0.0, 3.5, 17.07], [0.0, 5.26, 18.15], [1.52, 2.63, 18.15], [1.52, 4.38, 19.24], [0.0, 1.75, 19.24], [1.52, 0.89, 20.46], [3.03, 3.5, 20.48], [0.0, 5.24, 21.71], [1.52, 2.64, 21.73], [1.52, 4.42, 22.81], [0.0, 1.73, 22.8], [0.0, 3.54, 23.95], [1.52, 0.85, 23.98], [1.52, 2.65, 24.38], [0.0, 1.72, 37.96], [1.52, 2.59, 37.96], [0.0, 3.47, 36.3], [0.0, 1.72, 34.6], [1.52, 2.6, 34.6], [0.0, 3.47, 32.91], [0.0, 1.72, 31.21], [1.52, 2.6, 31.21], [0.0, 3.48, 29.53], [0.0, 1.72, 27.81], [1.52, 2.59, 27.82], [0.0, 3.5, 26.3], [1.52, 4.35, 37.96], [0.0, 5.22, 37.96], [1.52, 0.84, 36.3], [1.52, 4.35, 34.6], [0.0, 5.22, 34.6], [1.52, 0.85, 32.91], [1.52, 4.35, 31.21], [0.0, 5.23, 31.21], [1.52, 0.85, 29.53], [1.52, 4.36, 27.83], [0.0, 5.23, 27.83], [1.52, 0.82, 26.21]], "largest_force_eV_per_A": 0.025}, "notes_on_the_results": {"warnings": ["LiRhO₂'s bare levels, and so the dipole, are those of its partly filled plane, and may be far from a real surface's. So may the line-up, where the crystals hardly bond."]}, "run_times": ["structure search with the learned potential PET-MAD and D3 (56 atoms): 91 s on 16 vCPUs (Intel Xeon).", "r²SCAN+rVV10 potentials and edges of a bulk crystal in our DFT code (4 atoms): 7 s on 16 vCPUs (AMD EPYC).", "HSE06 band edges of a bulk crystal in our DFT code (4 atoms): 5 s on 16 vCPUs (AMD EPYC).", "r²SCAN+rVV10 relaxation of a slab in our DFT code, 5 runs (24 to 56 atoms): 25 to 163 s each on 16 vCPUs (AMD EPYC, Intel Xeon).", "r²SCAN+rVV10 single point of a slab in our DFT code, 5 runs (24 to 56 atoms): 20 to 86 s each on 16 vCPUs (AMD EPYC, Intel Xeon)."]}